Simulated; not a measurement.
{"formula": "La2Ag4Zn5", "space_group": "Fmmm", "property": "plasma frequency and Fermi velocity", "method": {"name": "r²SCAN", "program": "The DFT code and BoltzTraP2 26.3.1", "known_error": "In our tests on 28 metals, its plasma frequencies missed the measured ones by 13% in the median and were mostly too high, most of all in the magnets Fe and FeSn, at 1.7 and 2.6 times the measured."}, "notes": ["BoltzTraP2 interpolated the bands from 8983 irreducible k-points. The sums over the Fermi surface are at 300 K, without spin–orbit coupling. The plasma frequency is Drude's, unscreened. All electrons are taken to have one mean free path λ, which isn't calculated. Correlations that make electrons heavier are left out."], "structure": {"cell": {"a": 5.566, "b": 9.438, "c": 16.974}, "sites": [["La", "8i", 0, 0, 0.3693], ["Ag", "16m", 0, 0.1578, 0.13], ["Zn", "4a", 0, 0, 0], ["Zn", "8e", 0.25, 0.25, 0], ["Zn", "8f", 0.25, 0.25, 0.25]], "relaxed_in": "r²SCAN", "starting_structure": "a guess, made by putting other elements into a known structure and scaling its cell"}, "values": {"plasma_frequency_eV": 3.77, "rms_fermi_velocity_1e5_m_per_s": 4.99, "resistivity_times_mean_free_path_1e-16_ohm_m2": 18.2, "lowest_plasma_frequency_eV": 3.24, "highest_plasma_frequency_eV": 4.08, "resistivity_times_mean_free_path_along_best_axis_1e-16_ohm_m2": 16.2, "resistivity_times_mean_free_path_along_worst_axis_1e-16_ohm_m2": 24.4}, "ground_state": {"method": "r²SCAN", "program": "dft", "energy_above_hull_meV_per_atom": 37, "magnetic_order": "none"}, "notes_on_the_results": {"notes": ["The plasma frequency is 4.08 eV along b, 3.95 along a and 3.24 along c, with a root mean square of 3.77. On their own k-mesh, these sums have 0.44 states per eV and atom at the Fermi level.", "The resistivity times λ is 16.2 × 10⁻¹⁶ Ω m² along b, 16.2 along a and 24.4 along c, with a harmonic mean of 18.2."]}, "run_times": {"this_property": ["r²SCAN single point with band energies, 19 runs (11 atoms, 245 k-points): from 10 s (bands at 72 k-points) to 73 s (bands at 1,283 k-points) on 16 vCPUs, summing to 13 min.", "BoltzTraP2, band interpolation and Boltzmann transport, 4 runs (11 atoms, 6 bands): from 4 s (72 irreducible k-points) to 10 s (1,151 irreducible k-points) on 4 vCPUs (AMD EPYC), summing to 24 s.", "BoltzTraP2, band interpolation and Boltzmann transport, 2 runs (11 atoms, 6 bands): 34 s (3,278 irreducible k-points) and 4.6 min (8,983 irreducible k-points) on 32 vCPUs (Intel Xeon).", "Together these used 6.2 vCPU-hours."]}}